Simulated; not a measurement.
{"material": "R-3m NiCl₂(0001) on P-3m1 Ag₂BaS₂(0001)", "family": "junctions of semiconductors and insulators", "design": {"substrate": "Ag2BaS2", "film": "NiCl2", "fit": 1}, "method": "One abrupt interface between two stoichiometric slabs in vacuum, at 0 K, with the film strained to the substrate. Indices are on the axes of each space group's standard setting. Each crystal was relaxed beforehand in r²SCAN+rVV10 in VASP. The learned potential PET-MAD ranked its faces and endings, and with D3 chose the arrangement, and but for magnetic metals and some other magnets set the film's thinning and inner displacements and each slab's far face, which DFT holds as they are. r²SCAN+rVV10 in our DFT code (PAW, 480 eV, dipole correction) relaxed up to 6 Å on each side of the interface, and the same atoms of each slab alone, for up to three pairs of endings. The values are those of the pair with the highest work of separation less the cost of its two cuts, which is the potential's less what the bare slabs gain in DFT. Band edges are those of the unstrained bulk crystals in HSE06, plus any spin–orbit shift from r²SCAN in VASP, lined up by the atoms' potentials in each slab's middle, and followed to the interface along any field there.", "check_against_measurements": {"summary": "The valence offsets were compared with published measurements on 103 pairs, whatever face was measured, and the conduction offsets on 40, many of them derived from measured gaps. They were 0.91 and 0.93 eV off (root mean square). Half of the valence offsets were within 0.38 eV, but 19 missed by over 1 eV, and the worst by 3.9 eV. Sorted afterwards, those with a face that is said to be made neutral by a partly filled plane, or with a warning of a field, did no better than predicting no change, and those with a gap of over 6 eV were about 1.2 eV off. The work and the dipole are unchecked. About a fifth of the library was added after this comparison: most of its magnets, ordered alloys and semimetals, every crystal of over 24 atoms, and those with Pr, Nd or a noble gas.", "properties": {"valence offset": {"bar": "missed, with a mean error in a change of 0.92 eV, against a bar of 0.35 and 1.76 for predicting no change", "least_change_taken_as_resolved": "0.95 eV"}, "conduction offset": {"bar": "missed, with a mean error in a change of 0.70 eV, against a bar of 0.35 and 1.42 for predicting no change", "least_change_taken_as_resolved": "0.95 eV"}}}, "known_limit": "Our DFT code often warns that a k-mesh, which is shifted off Γ, lacks the crystal's symmetry. For 107 bulk crystals with that warning, the HSE06 gaps were within 0.1 eV of VASP's. Its effect on the slabs is untested.", "warnings": ["HSE06 can miss a magnet's gap by over 1 eV. It makes those of iron(III)'s and chromium(III)'s oxides too wide, and those of manganese(II)'s compounds too narrow.", "Nothing tests how far the two crystals would react in time, or whether this interface could be grown. Other faces, endings or oxygen contents can give very different values."], "substrate": {"formula": "Ag2BaS2", "space_group": "P-3m1", "lattice_lengths_A": [4.353, 4.353, 7.203], "face": "(0001)", "cells_in_the_ending": 1, "outer_planes_before_relaxing": "Ag, S at 0.9 Å, Ba at 2.7 Å", "on_the_relaxed_bare_face": "each element's outermost atom lies at a depth of 0.0 Å for Ag, 0.5 Å for S and 2.4 Å for Ba", "hse06_gap_eV": 1.99, "r2scan_rvv10_gap_without_spin_orbit_coupling_eV": 1.36, "spin_orbit_coupling_included": true, "bare_ionisation_energy_eV": 5.59, "bare_electron_affinity_eV": 3.61}, "film": {"formula": "NiCl2", "space_group": "R-3m", "lattice_lengths_A": [3.446, 3.446, 17.095], "face": "(0001)", "cells_in_the_ending": 1, "outer_planes_before_relaxing": "Cl, Ni at 1.3 Å, Cl at 2.6 Å", "on_the_relaxed_bare_face": "each element's outermost atom lies at a depth of 0.0 Å for Cl and 1.4 Å for Ni", "note": "The lattice lengths are the unstrained crystal's, and the bare levels the strained film's.", "hse06_gap_eV": 4.23, "r2scan_rvv10_gap_without_spin_orbit_coupling_eV": 2.34, "spin_orbit_coupling_included": false, "bare_ionisation_energy_eV": 8.03, "bare_electron_affinity_eV": 3.8}, "fit": "7 cells of NiCl₂(0001) on 4 of Ag₂BaS₂(0001), with [5-4-10] along [11-20], in 65.6 Å² and 164 atoms; the film is strained by −4.5% and −4.5% in the plane and +5.0% along its normal", "values": {"valence_offset_eV": -2.51, "conduction_offset_eV": -0.27, "work_of_separation_J_per_m2": 0.36, "shortest_distance_across_A": 2.98, "interface_dipole_eV": -0.08, "alignment": "staggered (type II), with the lower conduction edge in NiCl₂ and the higher valence edge in Ag₂BaS₂"}, "standard_errors": {}, "definitions": {"valence_offset_eV": "The film's valence edge less the substrate's.", "conduction_offset_eV": "The film's conduction edge less the substrate's.", "work_of_separation_J_per_m2": "The energy to part the interface into two relaxed slabs, with the film still strained.", "shortest_distance_across_A": "The shortest distance between an atom of the substrate and one of the film.", "interface_dipole_eV": "How far joining raises the film's levels against the substrate's, from where a common vacuum level puts them."}, "search": ["the learned potential PET-MAD, with D3's dispersion, relaxed 32 placings, and has a work of separation of 0.40 J/m² for this one", "Ag₂BaS₂ ends, before relaxing and in one cell of its face, in Ag, S at 0.9 Å, Ba at 2.7 Å", "NiCl₂ ends, before relaxing and in one cell of its face, in Cl, Ni at 1.3 Å, Cl at 2.6 Å", "the potential has no spin, and was given Mg in place of Ni", "in the search, magnetic NiCl₂ kept its bulk's structure throughout"], "other_endings": [], "bonding": "shortest distance across 2.98 Å (Cl–Ag, the film's atom first); contacts within 1.17 times their covalent radii and 0.7 Å of both atoms' shortest: none", "magnetism": ["bulk NiCl₂ is antiferromagnetic, with 1.6 µB on Ni, which came lowest from 4 collinear starts in VASP's r²SCAN before it was relaxed, by 2 meV for each magnetic atom; longer and non-collinear orders weren't tried, and the real crystal's may differ", "in our DFT code's spheres, which differ from VASP's, its magnetic atoms nearest the interface have 1.6 µB on Ni, against 1.6 µB on Ni at the bare face; inside the slab they have 1.6 µB on Ni", "NiCl₂'s cells are counted as magnetic ones, and its slab's moments needn't cancel", "with spins started as in the bulk, the joined cell has 0.0 µB, and its parts 0.0"], "moments_of_the_structures_atoms_bohr_magnetons": [-0.0, 0.0, 0.0, -0.0, -0.0, 0.0, 0.0, 0.0, 0.0, 0.0, 0.0, 0.0, 0.0, 0.0, 0.0, 0.0, 0.0, 0.0, 0.01, 0.01, -0.0, -0.0, 0.0, -0.0, 0.0, 0.0, 0.0, 0.0, 0.0, 0.0, 0.0, 0.0, 0.0, 0.0, 0.0, 0.0, 0.0, 0.0, 0.01, 0.01, -0.0, 0.0, 0.0, 0.0, -0.0, -0.0, 0.0, 0.0, 0.0, 0.0, 0.0, 0.0, 0.0, 0.0, 0.0, 0.0, 0.0, 0.0, 0.01, 0.01, -0.0, 0.0, 0.0, 0.0, -0.0, -0.0, 0.0, 0.0, 0.0, 0.0, 0.0, 0.0, 0.0, 0.0, 0.0, 0.0, 0.0, 0.0, 0.01, 0.01, -0.18, -1.57, -0.18, 0.18, 1.56, 0.18, -0.18, -1.56, -0.18, 0.17, 1.56, 0.17, -0.18, -1.57, -0.18, 0.18, 1.56, 0.18, -0.18, -1.56, -0.18, 0.18, 1.55, 0.17, -0.18, -1.57, -0.18, 0.18, 1.56, 0.18, -0.18, -1.56, -0.18, 0.18, 1.55, 0.18, -0.18, -1.57, -0.18, 0.18, 1.56, 0.18, -0.18, -1.56, -0.18, 0.17, 1.55, 0.17, -0.18, -1.57, -0.18, 0.18, 1.56, 0.18, -0.18, -1.56, -0.18, 0.18, 1.56, 0.17, -0.18, -1.57, -0.18, 0.18, 1.56, 0.18, -0.18, -1.56, -0.18, 0.17, 1.55, 0.17, -0.18, -1.57, -0.18, 0.18, 1.56, 0.18, -0.18, -1.56, -0.18, 0.18, 1.56, 0.17], "structure": {"cell_A": [[8.705, 0.0, 0.0], [-4.353, 7.539, 0.0], [0.0, 0.0, 64.0]], "symbols": "Ag S Ba S Ag Ag S Ba S Ag Ag S Ba S Ag Ag S Ba S Ag Ag S Ba S Ag Ag S Ba S Ag Ag S Ba S Ag Ag S Ba S Ag Ag S Ba S Ag Ag S Ba S Ag Ag S Ba S Ag Ag S Ba S Ag Ag S Ba S Ag Ag S Ba S Ag Ag S Ba S Ag Ag S Ba S Ag Cl Ni Cl Cl Ni Cl Cl Ni Cl Cl Ni Cl Cl Ni Cl Cl Ni Cl Cl Ni Cl Cl Ni Cl Cl Ni Cl Cl Ni Cl Cl Ni Cl Cl Ni Cl Cl Ni Cl Cl Ni Cl Cl Ni Cl Cl Ni Cl Cl Ni Cl Cl Ni Cl Cl Ni Cl Cl Ni Cl Cl Ni Cl Cl Ni Cl Cl Ni Cl Cl Ni Cl Cl Ni Cl Cl Ni Cl Cl Ni Cl Cl Ni Cl", "substrate_atoms": 80, "positions_from_the_learned_potential_A": [[2.18, 1.26, 6.95], [0.0, 2.51, 7.42], [0.0, 0.0, 9.35], [2.18, 1.26, 11.19], [0.0, 2.51, 12.08], [2.18, 1.26, 13.86], [0.0, 2.51, 14.72], [0.0, 0.0, 16.57], [2.18, 1.26, 18.41], [0.0, 2.51, 19.28], [2.18, 1.26, 21.06], [0.0, 2.51, 21.93], [0.0, 0.0, 23.77], [2.18, 1.26, 25.61], [0.0, 2.51, 26.48], [2.18, 1.26, 28.26], [-0.0, 2.51, 29.12], [4.35, 7.54, 31.0], [2.18, 1.25, 32.87], [0.0, 2.5, 33.47], [0.0, 5.02, 6.95], [-2.17, 6.28, 7.42], [-2.17, 3.77, 9.35], [0.0, 5.02, 11.19], [-2.18, 6.28, 12.08], [0.0, 5.03, 13.86], [-2.18, 6.28, 14.72], [6.53, 3.77, 16.57], [0.0, 5.03, 18.41], [-2.18, 6.28, 19.28], [0.0, 5.03, 21.06], [-2.18, 6.28, 21.93], [6.53, 3.77, 23.77], [0.0, 5.03, 25.61], [-2.18, 6.28, 26.48], [0.0, 5.03, 28.26], [-2.17, 6.28, 29.13], [6.53, 3.76, 31.01], [0.0, 5.02, 32.86], [-2.18, 6.28, 33.45], [6.53, 1.26, 6.95], [4.35, 2.51, 7.42], [4.35, 0.0, 9.35], [6.53, 1.26, 11.19], [4.35, 2.51, 12.08], [6.53, 1.26, 13.86], [4.35, 2.51, 14.72], [4.35, 0.0, 16.57], [6.53, 1.26, 18.41], [4.35, 2.51, 19.28], [6.53, 1.26, 21.06], [4.35, 2.51, 21.93], [4.35, 0.0, 23.77], [6.53, 1.26, 25.61], [4.35, 2.51, 26.48], [6.53, 1.26, 28.26], [4.35, 2.51, 29.13], [0.0, 7.53, 31.0], [6.53, 1.25, 32.86], [4.36, 2.51, 33.47], [4.35, 5.02, 6.95], [2.18, 6.28, 7.42], [2.18, 3.77, 9.35], [4.36, 5.02, 11.19], [2.18, 6.28, 12.08], [4.35, 5.03, 13.86], [2.18, 6.28, 14.72], [2.18, 3.77, 16.57], [4.35, 5.03, 18.41], [2.18, 6.28, 19.28], [4.35, 5.03, 21.06], [2.18, 6.28, 21.93], [2.18, 3.77, 23.77], [4.35, 5.03, 25.61], [2.18, 6.28, 26.48], [4.35, 5.03, 28.26], [2.18, 6.28, 29.13], [2.18, 3.76, 31.0], [4.35, 5.02, 32.85], [2.17, 6.27, 33.46], [2.89, 0.23, 57.05], [2.27, 2.03, 55.67], [1.02, 0.59, 54.28], [2.27, 2.03, 51.07], [1.02, 0.59, 49.69], [2.89, 0.23, 48.3], [1.02, 0.59, 45.09], [2.89, 0.23, 43.71], [-2.71, 6.34, 42.32], [2.89, 0.23, 39.11], [2.27, 2.03, 37.72], [1.02, 0.59, 36.34], [4.13, 6.7, 57.05], [7.86, 0.95, 55.67], [2.27, 7.05, 54.28], [7.86, 0.95, 51.07], [2.27, 7.05, 49.69], [4.13, 6.7, 48.3], [2.27, 7.05, 45.09], [4.13, 6.7, 43.71], [2.89, 5.26, 42.32], [4.13, 6.7, 39.11], [7.86, 0.95, 37.72], [2.27, 7.05, 36.34], [-2.09, 4.54, 57.05], [-2.71, 6.34, 55.67], [4.75, 4.9, 54.28], [-2.71, 6.34, 51.07], [4.75, 4.9, 49.69], [-2.09, 4.54, 48.3], [4.75, 4.9, 45.09], [-2.09, 4.54, 43.71], [5.38, 3.11, 42.32], [-2.09, 4.54, 39.11], [-2.71, 6.34, 37.72], [4.75, 4.9, 36.34], [1.02, 5.62, 57.05], [0.4, 7.41, 55.67], [-0.84, 5.98, 54.28], [0.4, 7.41, 51.07], [-0.84, 5.98, 49.69], [1.02, 5.62, 48.3], [-0.84, 5.98, 45.09], [1.02, 5.62, 43.71], [-0.22, 4.18, 42.32], [1.02, 5.62, 39.11], [0.4, 7.41, 37.72], [-0.84, 5.98, 36.34], [3.51, 3.46, 57.05], [2.89, 5.26, 55.67], [1.64, 3.82, 54.28], [2.89, 5.26, 51.07], [1.64, 3.82, 49.69], [3.51, 3.46, 48.3], [1.64, 3.82, 45.09], [3.51, 3.46, 43.71], [2.27, 2.03, 42.32], [3.51, 3.46, 39.11], [2.89, 5.26, 37.72], [1.64, 3.82, 36.34], [6.0, 1.31, 57.05], [5.38, 3.11, 55.67], [4.13, 1.67, 54.28], [5.38, 3.11, 51.07], [4.13, 1.67, 49.69], [6.0, 1.31, 48.3], [4.13, 1.67, 45.09], [6.0, 1.31, 43.71], [0.4, 7.41, 42.32], [6.0, 1.31, 39.11], [5.38, 3.11, 37.72], [4.13, 1.67, 36.34], [0.4, 2.39, 57.05], [-0.22, 4.18, 55.67], [-1.46, 2.75, 54.28], [-0.22, 4.18, 51.07], [-1.46, 2.75, 49.69], [0.4, 2.39, 48.3], [-1.46, 2.75, 45.09], [0.4, 2.39, 43.71], [7.86, 0.95, 42.32], [0.4, 2.39, 39.11], [-0.22, 4.18, 37.72], [-1.46, 2.75, 36.34]], "relaxed_positions_A": [[2.18, 1.26, 6.95], [0.0, 2.51, 7.42], [0.0, 0.0, 9.35], [2.18, 1.26, 11.19], [0.0, 2.51, 12.08], [2.18, 1.26, 13.86], [0.0, 2.51, 14.72], [0.0, 0.0, 16.57], [2.18, 1.26, 18.41], [0.0, 2.51, 19.28], [2.18, 1.26, 21.06], [0.0, 2.51, 21.93], [0.0, 0.0, 23.77], [2.18, 1.26, 25.61], [0.0, 2.51, 26.48], [2.18, 1.26, 28.26], [0.0, 2.51, 29.13], [4.35, 7.54, 30.98], [2.18, 1.25, 32.91], [0.0, 2.5, 33.46], [0.0, 5.02, 6.95], [-2.17, 6.28, 7.42], [-2.17, 3.77, 9.35], [0.0, 5.02, 11.19], [-2.18, 6.28, 12.08], [0.0, 5.03, 13.86], [-2.18, 6.28, 14.72], [6.53, 3.77, 16.57], [0.0, 5.03, 18.41], [-2.18, 6.28, 19.28], [0.0, 5.03, 21.06], [-2.18, 6.28, 21.93], [6.53, 3.77, 23.77], [0.0, 5.03, 25.61], [-2.18, 6.28, 26.48], [0.0, 5.03, 28.26], [-2.18, 6.28, 29.13], [6.53, 3.76, 30.98], [0.0, 5.02, 32.91], [-2.18, 6.28, 33.45], [6.53, 1.26, 6.95], [4.35, 2.51, 7.42], [4.35, 0.0, 9.35], [6.53, 1.26, 11.19], [4.35, 2.51, 12.08], [6.53, 1.26, 13.86], [4.35, 2.51, 14.72], [4.35, 0.0, 16.57], [6.53, 1.26, 18.41], [4.35, 2.51, 19.28], [6.53, 1.26, 21.06], [4.35, 2.51, 21.93], [4.35, 0.0, 23.77], [6.53, 1.26, 25.61], [4.35, 2.51, 26.48], [6.53, 1.26, 28.26], [4.35, 2.51, 29.13], [0.0, 7.53, 30.99], [6.53, 1.25, 32.9], [4.36, 2.52, 33.45], [4.35, 5.02, 6.95], [2.18, 6.28, 7.42], [2.18, 3.77, 9.35], [4.36, 5.02, 11.19], [2.18, 6.28, 12.08], [4.35, 5.03, 13.86], [2.18, 6.28, 14.72], [2.18, 3.77, 16.57], [4.35, 5.03, 18.41], [2.18, 6.28, 19.28], [4.35, 5.03, 21.06], [2.18, 6.28, 21.93], [2.18, 3.77, 23.77], [4.35, 5.03, 25.61], [2.18, 6.28, 26.48], [4.35, 5.03, 28.26], [2.18, 6.28, 29.13], [2.18, 3.76, 30.98], [4.35, 5.02, 32.89], [2.17, 6.27, 33.46], [2.89, 0.23, 56.97], [2.27, 2.03, 55.59], [1.02, 0.59, 54.2], [2.27, 2.03, 50.99], [1.02, 0.59, 49.61], [2.89, 0.23, 48.22], [1.02, 0.59, 45.01], [2.89, 0.23, 43.63], [-2.71, 6.34, 42.24], [2.89, 0.24, 39.1], [2.26, 2.03, 37.71], [1.02, 0.59, 36.33], [4.13, 6.7, 56.97], [7.86, 0.95, 55.59], [2.27, 7.05, 54.2], [7.86, 0.95, 50.99], [2.27, 7.05, 49.61], [4.13, 6.7, 48.22], [2.27, 7.05, 45.01], [4.13, 6.7, 43.63], [2.89, 5.26, 42.24], [4.13, 6.7, 39.11], [7.87, 0.95, 37.72], [2.26, 7.05, 36.33], [-2.09, 4.54, 56.97], [-2.71, 6.34, 55.59], [4.75, 4.9, 54.2], [-2.71, 6.34, 50.99], [4.75, 4.9, 49.61], [-2.09, 4.54, 48.22], [4.75, 4.9, 45.01], [-2.09, 4.54, 43.63], [5.38, 3.11, 42.24], [-2.08, 4.54, 39.11], [-2.71, 6.34, 37.74], [4.76, 4.9, 36.36], [1.02, 5.62, 56.97], [0.4, 7.41, 55.59], [-0.84, 5.98, 54.2], [0.4, 7.41, 50.99], [-0.84, 5.98, 49.61], [1.02, 5.62, 48.22], [-0.84, 5.98, 45.01], [1.02, 5.62, 43.63], [-0.22, 4.18, 42.24], [1.02, 5.62, 39.1], [0.4, 7.41, 37.72], [-0.85, 5.99, 36.33], [3.51, 3.46, 56.97], [2.89, 5.26, 55.59], [1.64, 3.82, 54.2], [2.89, 5.26, 50.99], [1.64, 3.82, 49.61], [3.51, 3.46, 48.22], [1.64, 3.82, 45.01], [3.51, 3.46, 43.63], [2.27, 2.03, 42.24], [3.51, 3.46, 39.1], [2.89, 5.26, 37.73], [1.65, 3.82, 36.32], [6.0, 1.31, 56.97], [5.38, 3.11, 55.59], [4.13, 1.67, 54.2], [5.38, 3.11, 50.99], [4.13, 1.67, 49.61], [6.0, 1.31, 48.22], [4.13, 1.67, 45.01], [6.0, 1.31, 43.63], [0.4, 7.41, 42.24], [6.0, 1.31, 39.1], [5.38, 3.11, 37.73], [4.14, 1.68, 36.32], [0.4, 2.39, 56.97], [-0.22, 4.18, 55.59], [-1.46, 2.75, 54.2], [-0.22, 4.18, 50.99], [-1.46, 2.75, 49.61], [0.4, 2.39, 48.22], [-1.46, 2.75, 45.01], [0.4, 2.39, 43.63], [7.86, 0.95, 42.24], [0.4, 2.39, 39.1], [-0.22, 4.18, 37.71], [-1.46, 2.75, 36.32]], "largest_force_eV_per_A": 0.023}, "run_times": ["structure search with the learned potential PET-MAD and D3 (164 atoms): 85 s on 16 vCPUs (Intel Xeon).", "r²SCAN+rVV10 potentials and edges of a bulk crystal in our DFT code, 2 runs (5 to 6 atoms): 6 to 8 s each on 16 vCPUs (AMD EPYC).", "HSE06 band edges of a bulk crystal in our DFT code, 2 runs (5 to 6 atoms): 7 to 24 s each on 16 vCPUs (AMD EPYC, Intel Xeon).", "r²SCAN+rVV10 relaxation of a slab in our DFT code, 3 runs (80 to 164 atoms): 40 to 1,076 s each on 16 vCPUs (Intel Xeon).", "r²SCAN+rVV10 single point of a slab in our DFT code (164 atoms): 667 s on 60 vCPUs (Intel Xeon).", "r²SCAN+rVV10 single point of a slab in our DFT code, 2 runs (80 to 84 atoms): 121 to 200 s each on 16 vCPUs (Intel Xeon)."]}